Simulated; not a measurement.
{"reaction": "MoCl4 + SiF2 → Mo(SiClF2)Cl3", "what": "Insertion in the gas: SiF2 inserts into the Mo–Cl bond.", "about": "One reaction of two uncharged molecules in the gas. The first is a precursor for atomic layer or chemical vapour deposition, a fragment of one or the product of its earlier exchanges, and the other a co-reactant, etchant, by-product or radical that it may meet. Such reactions run where doses overlap, and are only analogues of those on a surface. The reaction was listed by rule, so the same pair may react faster in another way, and its molecules may never have been made. Each is taken as a monomer, though some, such as BH3 and many of Al's, dimerise. Formulas show which atoms are joined, and no multiple bonds.", "method": {"program": "PySCF 2.15.1, in Gaussian basis sets with density fitting. Elements beyond Kr have scalar-relativistic core potentials, and lighter ones no relativity.", "search": "The learned potential OrbMol-v2 searched each molecule's shapes, conformers and spins. It sought the path from random guesses with the bonds half made, and by drawing the free molecules together, and followed each saddle down on both sides. Isomers of one complex are taken to interconvert freely.", "structures": "The lowest few forms of each molecule and the lowest path's saddles were relaxed in ωB97X-D3(BJ), in def2-TZVP with def2-SVP on C and H. So were that path's intermediates, and the reactants' complex and the deepest one where the potential binds them by over 34 kJ/mol, in one whole spin. That functional also gave the harmonic vibrations (by finite differences), the dipoles, the Mayer bond orders and the Hirshfeld charges, whose free atoms are spherical, spin-restricted Hartree–Fock ones.", "energies": "Single points on those structures in def2-TZVPD, with no counterpoise correction. ωB97M-V is the main method, and each molecule has the spin that is lowest in it. Open shells are unrestricted, and so is a singlet saddle, pair's complex or molecule with a partly filled d shell, where ωB97X-D3(BJ) finds that lower. Those states were tested for stability only in that functional, from which the others start. The d⁰ molecules of Cr, Ru and Os were tested too, unless a doubt says otherwise, but are taken as open shells only where all four functionals prefer that by 8 kJ/mol or more, since exact exchange favours it. Other singlet molecules are restricted and untested. r²SCAN has no exact exchange, and usually puts barriers too low. Spin–orbit coupling is left out, but for the levels of free O, OH and halogen atoms, which are from separate first-order PBE0 runs in our DFT code.", "CCSD(T)": "On restricted Hartree–Fock orbitals with a frozen core, in def2-TZVPP, plus MP2's change on going to def2-QZVPP. It isn't extrapolated to a complete basis. Transition metals' outer s and p shells, and the d shells of Ga to Br and In to I, are correlated in these valence bases with no counterpoise correction, which overbinds their saddles and complexes (by up to 26 kJ/mol, or 39%, in a few tests in MP2).", "thermal_terms": "Ideal gases at 1 bar, of rigid rotors with unscaled harmonic vibrations, each in one conformer. The entropy of modes under about 100 cm⁻¹ is damped by Grimme's formula. All the methods share these terms.", "rates": "Transition-state theory from the free reactants over each saddle, with Eckart's tunnelling. That is in series with their meeting, as hard spheres 5 Å across, and with the products' parting, by detailed balance with such a meeting (or for a single product, with its falling apart at kT/h). They're forward rates, in the limit of high pressure, with any complex in a steady state. An error of 10 kJ/mol changes one eightfold at 300 °C. The shared entropies' error can be tenfold too, and isn't in the spread."}, "known_errors": ["Against measurements on small molecules, ωB97M-V missed three of our five marks. Its reaction enthalpies are off by 7 kJ/mol on average (8%) in 27 cases with no transition metal, which passed, and by 20 (24%) in 14 with one, which missed. Its 16 rates of abstraction are off threefold on average, which passed. Its 12 other rates are off twentyfold, and their changes between like cases by 106%, which missed. The worst are its only two of transition metals: Ti(NMe2)4 with NH3 is ten million times too slow, for no known reason, and Fe(CO)4 with H2, which changes spin, 20,000 times too fast. Its 20 activation energies are off by 7 kJ/mol (42%), which missed. In that order CCSD(T), which lacks that Ti case, is off by 6%, 16%, elevenfold, eightfold and 21%. Four more cases have no calculated rate. Nearly all the rates are of silanes and germanes, and none is of Mo, W, Ru, Rh or Ir, nor of an exchange between centres, a silylation, an addition to an oxo or a transfer of O.", "In 47 random cases with a rate, most of them small, a separate search from other random starts gave one over ten times higher in 1 (2%), by 300,000 times, and over ten times lower in 2.", "DFT refines only the potential's lowest saddle for a stage, unless that fails. "], "molecules": {"MoCl4": {"spin": "triplet", "other_spins_over_it_kJ_mol": {"singlet, as one determinant that mixes spins (⟨S²⟩ is 1.00 in ωB97M-V), so the pure spin's gap can be twice this": {"ωB97M-V": 33.9, "PW6B95-D3(BJ)": 32.3, "PBE0-D3(BJ)": 35.2, "r²SCAN-D4": 42.2}}, "reacting_bonds": ["Mo–Cl 2.22 Å, order 1.12"], "charges_e": ["Mo +0.61"], "dipole_D": 0.01, "symmetry_number": 12}, "SiF2": {"spin": "singlet", "dipole_D": 1.09, "symmetry_number": 2}, "Mo(SiClF2)Cl3": {"spin": "triplet", "other_spins_over_it_kJ_mol": {"singlet, as one determinant that mixes spins (⟨S²⟩ is 1.00 in ωB97M-V), so the pure spin's gap can be twice this": {"ωB97M-V": 37.6, "PW6B95-D3(BJ)": 32.4, "PBE0-D3(BJ)": 34.7, "r²SCAN-D4": 37.0}}, "reacting_bonds": ["Mo–Si 2.44 Å, order 1.03", "Si–Cl 2.03 Å, order 1.20"], "charges_e": ["Mo +0.50", "Si +0.32"], "dipole_D": 2.57, "symmetry_number": 1}}, "the_parted_bond_in_the_product": "Mo–Cl 3.69 Å, order 0.05", "reaction_enthalpy_at_298_K_kJ_mol": {"ωB97M-V": -145.9, "PW6B95-D3(BJ)": -147.5, "PBE0-D3(BJ)": -163.0, "r²SCAN-D4": -165.6, "CCSD(T)": -155.4, "range": "19.7 kJ/mol, 13% of their mean size", "signs": "agree"}, "of_which_zero_point_kJ_mol": 7.9, "reaction_entropy_at_298_K_J_mol_K": -157.1, "ωB97M-V_reaction_free_energy_at_1_bar_kJ_mol": {"100 °C": -86.5, "200 °C": -69.8, "300 °C": -53.3, "400 °C": -36.7}, "paths": [{"whole_spin": "triplet", "tries": 64, "path": "The lowest found. A lower one may exist.", "stages": [{"no_barrier": "On the potential the free reactants can fall together into the product with no barrier. ωB97X-D3(BJ) single points at 23 places on that approach, from -9 to -188 kJ/mol over those molecules in their lowest spins, show none over 4 kJ/mol, though one between two of them wouldn't show, and that functional and basis tend to bind more than ωB97M-V does."}], "lowest_complexes_found": [{"what": "the reactants' complex", "enthalpy_over_the_free_reactants_at_298_K_kJ_mol": {"ωB97M-V": -28.1, "PW6B95-D3(BJ)": -27.7, "PBE0-D3(BJ)": -26.2, "r²SCAN-D4": -28.8, "range": "2.6 kJ/mol, 9% of their mean size", "signs": "agree"}, "entropy_at_298_K_J_mol_K": -147.9, "parting": ["Mo–Cl 2.30 Å, order 0.87"], "forming": ["Mo–Si 3.39 Å, order 0.05", "Si–Cl 2.66 Å, order 0.32"], "other_bonds_between_the_two": ["Mo–F 2.29 Å, order 0.20"], "charge_on_the_first_reactants_atoms_e": 0.03, "spin_on_them": 1.97}]}], "rates": {"no_saddle": "The methods enter only by the reaction's free energy, so their agreement says nothing of the rate's error.", "°C": [100, 200, 300, 400], "log10_rate_constant_cm3_per_molecule_and_s": {"hard spheres": [-9.5, -9.5, -9.4, -9.4]}, "ωB97M-V_log10_chance_per_collision": [0.0, 0.0, 0.0, 0.0], "ωB97M-V_limited_at_300_°C_by": "the reactants' meeting, so this is only a ceiling, and the need to line up can make the real rate far lower"}, "doubts": ["A single product has to lose its energy in collisions, so at a reactor's low pressure the rate can be far lower, or the product may fall apart in another way."], "run_times": ["search over shapes, conformers and spins, with the learned potential OrbMol-v2, 3 runs (3 to 8 atoms): 10 to 36 s each on 4 vCPUs (AMD EPYC).", "ωB97X-D3(BJ) relaxations and vibrations, and single points in four functionals, in PySCF, 2 runs (5 to 8 atoms): 1,090 to 7,219 s each on 16 vCPUs (AMD EPYC).", "ωB97X-D3(BJ) relaxations and vibrations, and single points in four functionals, in PySCF (3 atoms): 40 s on 4 vCPUs (AMD EPYC).", "search for a reaction's path, with the learned potential OrbMol-v2 (8 atoms): 176 s on 16 vCPUs (AMD EPYC).", "ωB97X-D3(BJ) single points along a path, in PySCF (8 atoms): 1,812 s on 8 vCPUs (AMD EPYC).", "ωB97X-D3(BJ) relaxation of a complex, its vibrations, and single points in four functionals, in PySCF (8 atoms): 1,854 s on 8 vCPUs (AMD EPYC).", "CCSD(T) in a triple-zeta basis, and MP2 in that and a quadruple-zeta one, in PySCF (5 atoms): 1,144 s on 16 vCPUs (Intel Xeon).", "CCSD(T) in a triple-zeta basis, and MP2 in that and a quadruple-zeta one, in PySCF (3 atoms): 43 s on 4 vCPUs (AMD EPYC).", "CCSD(T) in a triple-zeta basis, and MP2 in that and a quadruple-zeta one, in PySCF (8 atoms): 8,090 s on 32 vCPUs (AMD EPYC)."]}